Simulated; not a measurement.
{"subject": "Diffusion of Cu's own atoms along the coincidence interface of Cu(111) with Al-terminated wurtzite AlN(0001)", "series": ["Solutes and the host's own atoms diffusing along the coincidence interface of Cu(111) with Al-terminated wurtzite AlN(0001), in which the moving element changes", "Diffusion of the host's own atoms along interfaces of Cu (fcc), in which the liner or cap changes"], "method": "Plane-wave PAW r²SCAN, at a cutoff of 510 eV, with no spin–orbit coupling, zero-point energy, tunnelling or entropy. The periodic cell has 163 sites and one defect, 9.1 Å from its images. Its size is fixed, as are the atoms at its second interface, 14.5 Å away through the Cu and 10.3 Å on the other side. The perfect crystal's cell has 108 sites, and meshes that are about as dense. A learned potential proposed the defect's forms and the hops between them, some of several atoms at once, from 4.5 Å into the Cu, where heights are negative, to 1.0 Å beyond the interface. An optimiser of ours then relaxed on r²SCAN's forces the forms that might be lowest, and the forms and saddles of the lowest routes, aiming at 0.03 eV/Å, on 6 k-points and with a Gaussian smearing of 0.25 eV. Those runs had no spin. Each relaxed hop was traced from end to end, in steps that move no atom by more than about 1 Å, so a short one may have no points but its ends and its top. No frequencies were calculated. Each energy is a single point on 34 k-points, with a search for lower electronic states, extrapolated from a smearing of 0.15 eV. There the program solves a few k-points and interpolates to the rest, and the search's trials take a coarser mesh. The other methods are such single points on r²SCAN's deciding structures, on 34 k-points, scaled to their own volume of Cu: PBEsol (480 eV, lengths × 0.9964) and RPBE (480 eV, lengths × 1.0269). Lengths, charges and moments are r²SCAN's. A route is a chain of hops that carries the defect on without end, at least partly along the named direction, and its migration barrier is its highest point over that defect's lowest form. An activation energy adds the cost of forming that defect, with the host's atoms taken from or given to the perfect crystal.", "known_errors": "In random cases without a gap, a second search, twice as hard and on another potential, changed the easiest direction's value by 0.03 eV on average (2% of the mean value), and by over 0.1 eV in 4 of 32, and the other direction's by 0.02 eV on average (1% of the mean value), and by over 0.1 eV in 3 of 32. In tests, mostly of metals' grain boundaries, a new search in a cell of about twice the area changed the easiest direction's value by 0.15 eV on average (8% of the mean value), and by over 0.1 eV in 7 of 12, and the other direction's by 0.13 eV on average (6% of the mean value), and by over 0.1 eV in 3 of 11. One ordered boundary or interface at 0 K isn't a real one, which is more disordered and has many routes.", "lab_check": "This sort missed its lab check, of activation energies along wires' interfaces. Differences between liners or caps were off by 0.39 eV, or 128% of their measured size. Real liners and caps are often amorphous, and ours are crystals.", "clean_interface": {"method": "r²SCAN", "surface_cells_of_wire_and_partner": [13, 9], "angle_between_their_shortest_lattice_vectors_deg": 13.9, "wire_strain_percent": 0, "partner_principal_strains_percent": [-2.2, -2.2], "wire_thickness_A": 14.5, "partner_thickness_A": 10.4, "wire_atoms_in_a_full_layer": 13, "wire_atoms_added_at_the_interface": 0, "wires_outer_layers": [{"atoms": 13, "spacing_from_the_partners_first_layer_A": 2.35}], "pairs_across_the_interface": {"Cu-Al": {"shortest_A": 2.49, "within_3.04_A": {"pairs_per_nm2": 26.4, "mean_A": 2.69}}, "Cu-N": {"shortest_A": 2.97}}, "work_of_separation_J_m2": 3.15, "work_of_parting_one_layer_within_the_wire_J_m2": 2.78, "found_by": "learned potentials' searches over translations and the number of the wire's atoms, with the lowest forms relaxed in r²SCAN. The orientation and termination were chosen, and the interface was kept sharp."}, "doubts": ["Some of these results are doubtful; see the notes after them."], "in_the_perfect_crystal": [{"defect": "the Cu vacancy", "searched": {"PET-MAD": {"starts": 5, "forms": 1, "paths": 1}, "r²SCAN": {"forms": 1, "paths": 1}}, "forms": [{"form": "A", "emptiest_Cu_site_before_it_was_emptied": {"neighbours_A": {"Cu": [2.53, 2.53, 2.53, 2.53, 2.53, 2.53, 2.53, 2.53, 2.53, 2.53, 2.53, 2.53]}, "next_atom_beyond_those_A": 3.58, "Voronoi_volume_A3": 11.4}, "nearest_atom_to_that_site_now_A": 2.5, "over_the_lowest_form_eV": {"r²SCAN": 0.0}}], "formation_energy_eV": {"r²SCAN": 1.16, "PBEsol": 1.26, "RPBE": 1.01}, "main_hops": [{"hop": 1, "between_forms": ["A", "A"], "atoms_that_move_A": [["Cu", 2.47]], "Cu_at_the_top": {"neighbours_A": {"Cu": [2.34, 2.34, 2.34, 2.34, 2.71, 2.72, 2.72, 2.72]}, "next_atom_beyond_those_A": 3.31, "Voronoi_volume_A3": 14.4, "Bader_charge_e": 0.08}, "top_over_its_two_ends_eV": {"r²SCAN": [0.8, 0.8]}, "top_over_the_lowest_form_eV": {"r²SCAN": 0.8}}], "lowest_route_in_any_direction": {"hops_in_a_repeat": 1, "repeat_A": 2.53, "highest_hop": 1, "migration_barrier_eV": {"r²SCAN": 0.8, "PBEsol": 0.81, "RPBE": 0.69}}}, {"defect": "the Cu interstitial", "searched": {"PET-MAD": {"starts": 36, "forms": 2, "paths": 381}, "r²SCAN": {"forms": 1, "paths": 1, "further_tops_looked_at": 4}}, "forms": [{"form": "A", "Cu_atom_farthest_off_a_site": {"neighbours_A": {"Cu": [2.1, 2.23, 2.23, 2.23, 2.23, 2.5, 2.64, 2.64, 2.64, 2.64]}, "next_atom_beyond_those_A": 3.61, "Voronoi_volume_A3": 10.1, "from_the_nearest_Cu_site_A": 1.05, "Bader_charge_e": -0.12}, "host_atoms_well_off_their_sites": 2, "over_the_lowest_form_eV": {"r²SCAN": 0.0}}], "formation_energy_eV": {"r²SCAN": 3.5, "PBEsol": 3.63, "RPBE": 3.05}, "main_hops": [{"hop": 1, "between_forms": ["A", "A"], "atoms_that_move_A": [["Cu", 1.7], ["Cu", 1.7], ["Cu", 1.02], ["Cu", 1.01]], "Cu_at_the_top": {"neighbours_A": {"Cu": [2.13, 2.14, 2.21, 2.21, 2.32, 2.32, 2.59, 2.59]}, "next_atom_beyond_those_A": 3.11, "Voronoi_volume_A3": 10.1, "Bader_charge_e": -0.12}, "top_over_its_two_ends_eV": {"r²SCAN": [0.13, 0.13]}, "top_over_the_lowest_form_eV": {"r²SCAN": 0.13}}], "lowest_route_in_any_direction": {"hops_in_a_repeat": 2, "repeat_A": 7.15, "highest_hop": 1, "migration_barrier_eV": {"r²SCAN": 0.13, "PBEsol": 0.14, "RPBE": 0.12}}}], "at_the_interface": [{"defect": "the Cu vacancy", "searched": {"PET-MAD": {"starts": 42, "forms": 10, "paths": 44}, "r²SCAN": {"forms": 8, "paths": 4, "further_tops_looked_at": 14}}, "forms": [{"form": "A", "emptiest_Cu_site_before_it_was_emptied": {"height_A": -3.27, "neighbours_A": {"Cu": [2.51, 2.51, 2.52, 2.52, 2.52, 2.52, 2.53, 2.53, 2.53, 2.53, 2.58, 2.58]}, "next_atom_beyond_those_A": 3.56, "Voronoi_volume_A3": 11.5}, "nearest_atom_to_that_site_now_A": 2.46, "over_the_lowest_form_eV": {"r²SCAN": 0.0}}, {"form": "B", "emptiest_Cu_site_before_it_was_emptied": {"height_A": -3.25, "neighbours_A": {"Cu": [2.52, 2.52, 2.52, 2.52, 2.52, 2.53, 2.53, 2.53, 2.54, 2.54, 2.56, 2.59]}, "next_atom_beyond_those_A": 3.54, "Voronoi_volume_A3": 11.5}, "nearest_atom_to_that_site_now_A": 2.44, "over_the_lowest_form_eV": {"r²SCAN": 0.04}}, {"form": "C", "emptiest_Cu_site_before_it_was_emptied": {"height_A": -3.31, "neighbours_A": {"Cu": [2.49, 2.5, 2.5, 2.51, 2.52, 2.53, 2.53, 2.53, 2.54, 2.54, 2.54, 2.55]}, "next_atom_beyond_those_A": 3.53, "Voronoi_volume_A3": 11.4}, "nearest_atom_to_that_site_now_A": 2.42, "over_the_lowest_form_eV": {"r²SCAN": 0.06}}, {"form": "D", "emptiest_Cu_site_before_it_was_emptied": {"height_A": -1.3, "neighbours_A": {"Cu": [2.49, 2.49, 2.49, 2.52, 2.52, 2.52, 2.52, 2.52, 2.52], "Al": [2.49]}, "next_atom_beyond_those_A": 3.52, "Voronoi_volume_A3": 12.3}, "nearest_atom_to_that_site_now_A": 2.41, "over_the_lowest_form_eV": {"r²SCAN": 0.08}}, {"form": "E", "emptiest_Cu_site_before_it_was_emptied": {"height_A": -3.2, "neighbours_A": {"Cu": [2.53, 2.53, 2.53, 2.53, 2.53, 2.53, 2.55, 2.55, 2.55, 2.57, 2.57, 2.57]}, "next_atom_beyond_those_A": 3.54, "Voronoi_volume_A3": 11.7}, "nearest_atom_to_that_site_now_A": 2.49, "over_the_lowest_form_eV": {"r²SCAN": 0.09}}, {"form": "F", "emptiest_Cu_site_before_it_was_emptied": {"height_A": -1.22, "neighbours_A": {"Cu": [2.52, 2.52, 2.52, 2.52, 2.52, 2.52, 2.53, 2.54, 2.55], "Al": [2.55]}, "next_atom_beyond_those_A": 3.25, "Voronoi_volume_A3": 12.7}, "nearest_atom_to_that_site_now_A": 2.45, "over_the_lowest_form_eV": {"r²SCAN": 0.11}}, {"form": "G", "emptiest_Cu_site_before_it_was_emptied": {"height_A": -1.2, "neighbours_A": {"Cu": [2.52, 2.52, 2.52, 2.52, 2.52, 2.52, 2.54, 2.55, 2.55], "Al": [2.54]}, "next_atom_beyond_those_A": 3.17, "Voronoi_volume_A3": 12.6}, "nearest_atom_to_that_site_now_A": 2.42, "over_the_lowest_form_eV": {"r²SCAN": 0.14}}], "formation_energy_eV": {"r²SCAN": 1.07, "PBEsol": 1.17, "RPBE": 0.95}, "main_hops": [{"hop": 1, "between_forms": ["B", "G"], "atoms_that_move_A": [["Cu", 2.41]], "Cu_at_the_top": {"height_A": -2.27, "neighbours_A": {"Cu": [2.35, 2.37, 2.37, 2.37]}, "next_atom_beyond_those_A": 2.68, "Voronoi_volume_A3": 14.6}, "top_over_its_two_ends_eV": {"r²SCAN": [0.63, 0.54]}, "top_over_the_lowest_form_eV": {"r²SCAN": 0.68}}, {"hop": 2, "between_forms": ["A", "B"], "atoms_that_move_A": [["Cu", 2.46]], "Cu_at_the_top": {"height_A": -3.25, "neighbours_A": {"Cu": [2.32, 2.33, 2.35, 2.39, 2.65, 2.65, 2.69, 2.69]}, "next_atom_beyond_those_A": 3.27, "Voronoi_volume_A3": 14.3, "Bader_charge_e": 0.07}, "top_over_its_two_ends_eV": {"r²SCAN": [0.75, 0.71]}, "top_over_the_lowest_form_eV": {"r²SCAN": 0.75}}, {"hop": 3, "between_forms": ["D", "G"], "atoms_that_move_A": [["Cu", 2.43]], "Cu_at_the_top": {"height_A": -1.09, "neighbours_A": {"Cu": [2.31, 2.35, 2.4, 2.75, 2.78], "Al": [2.61, 2.88]}, "next_atom_beyond_those_A": 2.95, "Voronoi_volume_A3": 15.6, "Bader_charge_e": -0.34}, "top_over_its_two_ends_eV": {"r²SCAN": [0.68, 0.61]}, "top_over_the_lowest_form_eV": {"r²SCAN": 0.75}}, {"hop": 4, "between_forms": ["A", "A"], "atoms_that_move_A": [["Cu", 2.42]], "Cu_at_the_top": {"height_A": -3.2, "neighbours_A": {"Cu": [2.32, 2.32, 2.36, 2.38, 2.71, 2.71, 2.73, 2.73]}, "next_atom_beyond_those_A": 3.25, "Voronoi_volume_A3": 14.4}, "top_over_its_two_ends_eV": {"r²SCAN": [0.75, 0.75]}, "top_over_the_lowest_form_eV": {"r²SCAN": 0.75}}], "lowest_route_along_[-101]": {"hops_in_a_repeat": 7, "repeat_A": {"[-101]": 6.32, "[1-21]": 6.57}, "highest_hop": 4, "migration_barrier_eV": {"r²SCAN": 0.75, "PBEsol": 0.77, "RPBE": 0.66}}, "lowest_route_along_[1-21]": {"hops_in_a_repeat": 7, "repeat_A": {"[-101]": 6.32, "[1-21]": 6.57}, "highest_hop": 4, "migration_barrier_eV": {"r²SCAN": 0.75, "PBEsol": 0.77, "RPBE": 0.66}}}, {"defect": "the Cu interstitial", "searched": {"PET-MAD": {"starts": 148, "forms": 16, "paths": 597}, "r²SCAN": {"forms": 4, "paths": 6, "further_tops_looked_at": 41}}, "forms": [{"form": "A", "Cu_atom_farthest_off_a_site": {"height_A": -0.14, "neighbours_A": {"N": [2.01], "Cu": [2.16, 2.24, 2.25], "Al": [2.32, 2.33, 2.33]}, "next_atom_beyond_those_A": 2.85, "Voronoi_volume_A3": 10.8, "from_the_nearest_Cu_site_A": 1.47, "Bader_charge_e": -0.81}, "host_atoms_well_off_their_sites": 1, "over_the_lowest_form_eV": {"r²SCAN": 0.0}}, {"form": "B", "Cu_atom_farthest_off_a_site": {"height_A": -0.14, "neighbours_A": {"N": [2.02], "Cu": [2.17, 2.17, 2.41, 2.43], "Al": [2.31, 2.33, 2.34]}, "next_atom_beyond_those_A": 3.26, "Voronoi_volume_A3": 10.7, "from_the_nearest_Cu_site_A": 1.6, "Bader_charge_e": -0.8}, "host_atoms_well_off_their_sites": 1, "over_the_lowest_form_eV": {"r²SCAN": 0.13}}, {"form": "C", "Cu_atom_farthest_off_a_site": {"height_A": -0.24, "neighbours_A": {"N": [2.1], "Cu": [2.13, 2.3, 2.32], "Al": [2.32, 2.36, 2.46]}, "next_atom_beyond_those_A": 2.65, "Voronoi_volume_A3": 11.1, "from_the_nearest_Cu_site_A": 1.08, "Bader_charge_e": -0.68}, "host_atoms_well_off_their_sites": 2, "over_the_lowest_form_eV": {"r²SCAN": 0.24}}, {"form": "D", "Cu_atom_farthest_off_a_site": {"height_A": -0.55, "neighbours_A": {"Cu": [2.14, 2.2, 2.21]}, "next_atom_beyond_those_A": 2.44, "Voronoi_volume_A3": 11.5, "from_the_nearest_Cu_site_A": 1.27, "Bader_charge_e": -0.69}, "host_atoms_well_off_their_sites": 2, "over_the_lowest_form_eV": {"r²SCAN": 0.31}}], "formation_energy_eV": {"r²SCAN": 2.26, "PBEsol": 2.35, "RPBE": 1.89}, "main_hops": [{"hop": 1, "between_forms": ["A", "C"], "atoms_that_move_A": [["Cu", 1.84], ["Cu", 1.49], ["Cu", 1.17]], "Cu_at_the_top": {"height_A": -1.58, "neighbours_A": {"Cu": [2.18, 2.2, 2.21, 2.3, 2.37, 2.41, 2.6]}, "next_atom_beyond_those_A": 2.85, "Voronoi_volume_A3": 11.3, "Bader_charge_e": -0.12}, "top_over_its_two_ends_eV": {"r²SCAN": [0.37, 0.13]}, "top_over_the_lowest_form_eV": {"r²SCAN": 0.37}}, {"hop": 2, "between_forms": ["A", "A"], "atoms_that_move_A": [["Cu", 2.95]], "Cu_at_the_top": {"height_A": -0.36, "neighbours_A": {"Cu": [2.14, 2.18, 2.35, 2.43], "Al": [2.32, 2.35], "N": [2.49]}, "next_atom_beyond_those_A": 2.82, "Voronoi_volume_A3": 11.4}, "top_over_its_two_ends_eV": {"r²SCAN": [0.47, 0.47]}, "top_over_the_lowest_form_eV": {"r²SCAN": 0.47}}, {"hop": 3, "between_forms": ["C", "C"], "atoms_that_move_A": [["Cu", 2.1], ["Cu", 1.16], ["Cu", 1.01]], "Cu_at_the_top": {"height_A": -1.77, "neighbours_A": {"Cu": [2.13, 2.23, 2.26, 2.28, 2.3, 2.45, 2.53, 2.71, 2.77]}, "next_atom_beyond_those_A": 3.32, "Voronoi_volume_A3": 10.8, "Bader_charge_e": -0.12}, "top_over_its_two_ends_eV": {"r²SCAN": [0.25, 0.25]}, "top_over_the_lowest_form_eV": {"r²SCAN": 0.48}}], "lowest_route_along_[-101]": {"hops_in_a_repeat": 4, "repeat_A": {"[-101]": 2.53, "[1-21]": 8.76}, "highest_hop": 3, "migration_barrier_eV": {"r²SCAN": 0.48, "PBEsol": 0.52, "RPBE": 0.39}}, "lowest_route_along_[1-21]": {"hops_in_a_repeat": 4, "repeat_A": {"[-101]": 2.53, "[1-21]": 8.76}, "highest_hop": 3, "migration_barrier_eV": {"r²SCAN": 0.48, "PBEsol": 0.52, "RPBE": 0.39}}}], "result": {"in the perfect crystal": {"carried_in_r²SCAN_by": "the Cu vacancy", "activation_energy_eV": {"r²SCAN": 1.96, "PBEsol": 2.07, "RPBE": 1.69}}, "along [-101]": {"carried_in_r²SCAN_by": "the Cu vacancy", "activation_energy_eV": {"r²SCAN": 1.82, "PBEsol": 1.93, "RPBE": 1.61}}, "along [1-21]": {"carried_in_r²SCAN_by": "the Cu vacancy", "activation_energy_eV": {"r²SCAN": 1.82, "PBEsol": 1.93, "RPBE": 1.61}}, "easiest_direction_less_the_perfect_crystal_eV": {"r²SCAN": -0.14, "PBEsol": -0.14, "RPBE": -0.09}, "agreement": "The methods agree on the sign. In r²SCAN, PBEsol and RPBE the activation energy is lower along the interface. They span 0.05 eV, or 36% of the largest.", "log10_rates": {"about": "The common logarithm of (kT/h) exp(−E/kT), per second, with that activation energy as E. The prefactor is assumed, and entropies and correlation are left out, so it may be off by a few powers of ten.", "at_100_C": {"easiest direction": {"r²SCAN": -11.7, "PBEsol": -13.2, "RPBE": -8.9, "spread": 4.3}, "perfect crystal": {"r²SCAN": -13.6, "PBEsol": -15.1, "RPBE": -9.9, "spread": 5.2}}, "at_400_C": {"easiest direction": {"r²SCAN": -0.5, "PBEsol": -1.3, "RPBE": 1.1, "spread": 2.4}, "perfect crystal": {"r²SCAN": -1.5, "PBEsol": -2.4, "RPBE": 0.5, "spread": 2.9}}}}, "structures": {"of": "the Cu vacancy, at the interface, relaxed in r²SCAN", "cell_A": [[8.849, 2.1896, 0.0], [-6.3207, 6.5687, 0.0], [0.0, 0.0, 24.834]], "interface_at_z_A": 12.42, "symbols": "Al Al Al Al Al Al Al Al Al N N N N N N N N N Cu Cu Cu Cu Cu Cu Cu Cu Cu Cu Cu Cu Cu Al Al Al Al Al Al Al Al Al N N N N N N N N N Al Al Al Al Al Al Al Al Al N N N N N N N N N Al Al Al Al Al Al Al Al Al N N N N N N N N N Cu Cu Cu Cu Cu Cu Cu Cu Cu Cu Cu Cu Cu Cu Cu Cu Cu Cu Cu Cu Cu Cu Cu Cu Cu Cu Cu Cu Cu Cu Cu Cu Cu Cu Cu Cu Cu Cu Cu Cu Cu Cu Cu Cu Cu Cu Cu Cu Cu Cu Cu Cu Cu Cu Cu Cu Cu Cu Cu Cu Cu Cu Cu Cu Cu Cu Cu Cu Cu Cu Cu Cu Cu Cu Cu Cu Cu", "lowest_form_A": [[5.48, 3.16, 21.19], [3.37, 5.35, 21.19], [2.53, 2.42, 21.19], [1.27, 7.54, 21.16], [0.42, 4.62, 21.19], [-0.42, 1.7, 21.16], [-1.68, 6.8, 21.19], [-2.52, 3.89, 21.19], [-4.64, 6.07, 21.16], [-0.42, 8.02, 21.77], [3.8, 3.64, 21.85], [-3.37, 7.29, 21.77], [1.68, 5.84, 21.77], [0.85, 2.91, 21.77], [2.53, 8.75, 21.7], [-1.26, 5.1, 21.88], [-2.1, 2.18, 21.77], [4.64, 6.56, 21.77], [5.02, 4.36, 23.67], [3.93, 6.62, 23.66], [2.53, 8.75, 23.65], [-1.42, 2.16, 23.68], [-2.51, 4.45, 23.75], [-3.72, 6.71, 23.68], [1.15, 2.27, 23.66], [-0.07, 4.35, 23.75], [-1.2, 6.51, 23.75], [3.81, 2.22, 23.67], [2.56, 4.34, 23.67], [1.36, 6.43, 23.68], [6.31, 2.04, 23.66], [-0.41, 8.01, 13.59], [3.8, 3.64, 13.57], [2.96, 0.74, 13.59], [1.7, 5.82, 13.59], [0.84, 2.92, 13.58], [2.53, 8.75, 13.61], [-1.26, 5.1, 13.59], [6.72, 4.38, 13.58], [-4.2, 4.38, 13.58], [5.48, 3.15, 14.23], [3.38, 5.35, 14.23], [2.53, 2.43, 14.24], [1.27, 7.53, 14.24], [0.42, 4.62, 14.24], [-0.43, 1.7, 14.22], [-1.68, 6.81, 14.25], [-2.52, 3.89, 14.24], [-4.62, 6.09, 14.24], [5.48, 3.16, 16.14], [3.38, 5.35, 16.14], [2.53, 2.43, 16.14], [1.27, 7.53, 16.15], [0.42, 4.62, 16.15], [-0.42, 1.7, 16.14], [-1.68, 6.81, 16.15], [-2.53, 3.89, 16.15], [-4.63, 6.08, 16.15], [-0.42, 8.03, 16.76], [3.8, 3.64, 16.76], [-3.36, 7.3, 16.76], [1.69, 5.83, 16.76], [0.85, 2.91, 16.76], [2.53, 8.76, 16.75], [-1.26, 5.1, 16.76], [6.74, 4.38, 16.76], [4.64, 6.56, 16.76], [-0.42, 8.02, 18.67], [3.8, 3.64, 18.66], [-3.36, 7.29, 18.66], [1.69, 5.83, 18.66], [0.85, 2.92, 18.66], [2.53, 8.75, 18.66], [-1.26, 5.1, 18.66], [6.74, 4.38, 18.66], [4.64, 6.56, 18.66], [5.48, 3.16, 19.28], [3.37, 5.34, 19.28], [2.54, 2.43, 19.28], [1.26, 7.53, 19.26], [0.42, 4.62, 19.28], [-0.42, 1.7, 19.26], [-1.68, 6.8, 19.28], [-2.52, 3.89, 19.28], [-4.63, 6.08, 19.26], [6.31, 3.6, 0.89], [5.08, 5.82, 0.9], [-5.04, 5.85, 0.86], [-0.02, 1.45, 0.86], [-1.27, 3.62, 0.94], [-2.54, 5.85, 0.94], [2.5, 1.49, 0.89], [1.27, 3.66, 0.91], [0.03, 5.83, 0.94], [5.04, 1.44, 0.9], [3.8, 3.64, 0.91], [2.58, 5.84, 0.89], [1.28, 8.0, 0.86], [7.59, 2.91, 2.95], [-2.53, 2.9, 2.98], [-3.79, 5.1, 2.98], [1.27, 0.72, 2.96], [0.01, 2.9, 2.98], [-1.26, 5.1, 3.0], [-2.53, 7.3, 2.99], [2.53, 2.91, 2.98], [1.27, 5.1, 2.99], [0.0, 7.29, 2.97], [5.06, 2.91, 2.98], [3.79, 5.1, 2.98], [2.53, 7.29, 2.95], [-2.53, 4.37, 5.06], [-3.78, 6.56, 5.04], [1.27, 2.17, 5.05], [0.0, 4.36, 5.06], [-1.25, 6.55, 5.05], [3.8, 2.18, 5.05], [2.53, 4.36, 5.05], [1.26, 6.55, 5.03], [6.32, 2.18, 5.03], [5.05, 4.37, 5.04], [3.79, 6.56, 5.04], [2.53, 8.75, 5.02], [-1.27, 2.18, 5.04], [-1.27, 3.63, 7.13], [-2.52, 5.83, 7.13], [2.54, 1.46, 7.12], [1.28, 3.62, 7.14], [0.01, 5.81, 7.13], [5.05, 1.45, 7.11], [3.77, 3.62, 7.13], [2.53, 5.81, 7.1], [1.26, 8.01, 7.08], [6.3, 3.64, 7.1], [5.05, 5.82, 7.11], [-5.05, 5.83, 7.08], [-0.0, 1.45, 7.09], [0.02, 2.91, 9.16], [-1.26, 5.08, 9.22], [-2.54, 7.31, 9.18], [1.27, 5.07, 9.18], [-0.02, 7.29, 9.16], [5.01, 2.91, 9.16], [3.76, 5.05, 9.16], [2.51, 7.26, 9.11], [7.58, 2.91, 9.11], [-2.55, 2.9, 9.18], [-3.79, 5.08, 9.16], [1.28, 0.72, 9.12], [1.3, 2.16, 11.17], [0.02, 4.36, 11.31], [-1.27, 6.57, 11.32], [3.79, 2.17, 11.28], [2.52, 4.34, 11.27], [1.25, 6.57, 11.21], [6.34, 2.2, 11.19], [5.06, 4.36, 11.27], [3.76, 6.54, 11.2], [2.53, 8.74, 11.11], [-1.23, 2.17, 11.2], [-2.53, 4.35, 11.33], [-3.81, 6.53, 11.21]], "top_of_the_easiest_route_A": [[5.48, 3.16, 21.19], [3.37, 5.35, 21.19], [2.53, 2.42, 21.19], [1.27, 7.54, 21.16], [0.42, 4.62, 21.19], [-0.42, 1.7, 21.16], [-1.68, 6.8, 21.19], [-2.52, 3.89, 21.19], [-4.64, 6.07, 21.16], [-0.42, 8.02, 21.77], [3.8, 3.64, 21.85], [-3.37, 7.29, 21.77], [1.68, 5.84, 21.77], [0.85, 2.91, 21.77], [2.53, 8.75, 21.7], [-1.26, 5.1, 21.88], [-2.1, 2.18, 21.77], [4.64, 6.56, 21.77], [5.02, 4.36, 23.67], [3.93, 6.62, 23.66], [2.53, 8.75, 23.65], [-1.42, 2.16, 23.68], [-2.51, 4.45, 23.75], [-3.72, 6.71, 23.68], [1.15, 2.27, 23.66], [-0.07, 4.35, 23.75], [-1.2, 6.51, 23.75], [3.81, 2.22, 23.67], [2.56, 4.34, 23.67], [1.36, 6.43, 23.68], [6.31, 2.04, 23.66], [-0.44, 8.0, 13.58], [3.79, 3.63, 13.58], [2.96, 0.72, 13.62], [1.69, 5.81, 13.57], [0.84, 2.91, 13.58], [2.53, 8.74, 13.6], [-1.26, 5.09, 13.59], [6.72, 4.37, 13.58], [-4.21, 4.38, 13.58], [5.48, 3.14, 14.24], [3.38, 5.34, 14.22], [2.52, 2.43, 14.25], [1.26, 7.52, 14.23], [0.42, 4.6, 14.24], [-0.43, 1.69, 14.22], [-1.68, 6.79, 14.27], [-2.53, 3.88, 14.24], [-4.63, 6.08, 14.25], [5.48, 3.15, 16.14], [3.37, 5.34, 16.14], [2.53, 2.42, 16.15], [1.26, 7.53, 16.14], [0.42, 4.61, 16.14], [-0.42, 1.69, 16.14], [-1.68, 6.8, 16.16], [-2.53, 3.88, 16.15], [-4.63, 6.07, 16.16], [-0.42, 8.02, 16.76], [3.79, 3.64, 16.76], [-3.37, 7.29, 16.77], [1.69, 5.82, 16.76], [0.84, 2.91, 16.76], [2.53, 8.75, 16.75], [-1.26, 5.09, 16.76], [6.74, 4.37, 16.76], [4.64, 6.55, 16.76], [-0.42, 8.02, 18.67], [3.8, 3.64, 18.66], [-3.37, 7.29, 18.67], [1.69, 5.83, 18.66], [0.85, 2.91, 18.67], [2.53, 8.75, 18.66], [-1.26, 5.1, 18.66], [6.74, 4.37, 18.66], [4.64, 6.56, 18.66], [5.48, 3.16, 19.28], [3.37, 5.34, 19.28], [2.54, 2.43, 19.28], [1.26, 7.53, 19.26], [0.42, 4.61, 19.28], [-0.42, 1.7, 19.26], [-1.68, 6.8, 19.28], [-2.52, 3.89, 19.28], [-4.63, 6.07, 19.26], [6.31, 3.61, 0.89], [5.08, 5.83, 0.9], [-5.04, 5.86, 0.86], [-0.02, 1.46, 0.86], [-1.26, 3.63, 0.94], [-2.53, 5.86, 0.94], [2.51, 1.49, 0.89], [1.27, 3.67, 0.9], [0.03, 5.84, 0.94], [5.04, 1.45, 0.91], [3.8, 3.65, 0.91], [2.58, 5.85, 0.88], [1.28, 8.01, 0.86], [7.59, 2.92, 2.96], [-2.52, 2.92, 2.97], [-3.79, 5.11, 2.98], [1.27, 0.73, 2.97], [0.02, 2.92, 2.99], [-1.25, 5.12, 3.0], [-2.52, 7.31, 3.0], [2.53, 2.92, 2.98], [1.28, 5.12, 2.97], [0.0, 7.31, 2.98], [5.06, 2.92, 2.97], [3.8, 5.12, 2.96], [2.54, 7.31, 2.95], [-2.51, 4.4, 5.05], [-3.78, 6.59, 5.06], [1.28, 2.19, 5.06], [0.01, 4.38, 5.06], [-1.25, 6.59, 5.07], [3.8, 2.2, 5.05], [2.52, 4.39, 5.01], [1.26, 6.58, 5.02], [6.31, 2.2, 5.04], [5.07, 4.4, 5.01], [3.8, 6.58, 5.02], [2.53, 8.76, 5.03], [-1.26, 2.19, 5.04], [-1.25, 3.63, 7.13], [-2.5, 5.84, 7.13], [2.57, 1.51, 7.19], [1.29, 3.64, 7.13], [0.0, 5.83, 7.13], [5.03, 1.51, 7.2], [3.8, 3.72, 7.01], [2.52, 5.86, 7.06], [1.24, 8.03, 7.07], [6.3, 3.65, 7.1], [5.08, 5.86, 7.08], [-5.04, 5.85, 7.09], [0.01, 1.45, 7.1], [0.05, 2.87, 9.17], [-1.23, 5.01, 9.23], [-2.51, 7.12, 9.24], [1.3, 5.05, 9.16], [-0.03, 7.28, 9.16], [3.8, 2.88, 9.22], [3.77, 5.19, 9.1], [2.49, 7.3, 9.1], [7.56, 2.9, 9.11], [-2.56, 2.85, 9.16], [-3.78, 5.06, 9.17], [1.31, 0.71, 9.14], [1.32, 2.1, 11.19], [0.04, 4.3, 11.32], [-1.25, 6.47, 11.33], [3.81, 2.02, 11.44], [2.55, 4.25, 11.19], [1.25, 6.52, 11.19], [6.3, 2.15, 11.15], [5.03, 4.27, 11.19], [3.74, 6.5, 11.2], [2.52, 8.71, 11.11], [-1.24, 2.13, 11.19], [-2.54, 4.27, 11.32], [-3.83, 6.44, 11.27]]}, "notes_on_the_results": {"doubts": ["For the Cu interstitial, at the interface: at its highest point in either direction the two sides have sheared by 0.4 Å, which one defect couldn't do to a wide interface, so that barrier may depend on the cell's width."]}, "run_times": ["search for forms and paths on the learned potential PET-MAD, 2 runs (162 to 164 atoms): 350 to 5,496 s each on 16 vCPUs (AMD EPYC, Intel Xeon).", "r²SCAN relaxations of forms, paths and saddles in the DFT code, 54 runs (107 to 164 atoms): 63 to 5,304 s each on 8 vCPUs (AMD EPYC, AMD EPYC 9755, Intel Xeon).", "search for forms and paths on the learned potential PET-MAD, 24 runs (107 to 164 atoms): 2 to 1,938 s each on 8 vCPUs (AMD EPYC, Intel Xeon).", "r²SCAN single point, with a search for lower electronic states, in the DFT code, 14 runs (109 to 163 atoms): 36 to 54 s each on one H200.", "PBEsol stresses of the perfect crystal, for its lattice, in the DFT code (1 atoms): 4 s on 16 vCPUs (AMD EPYC).", "PBEsol single point, with a search for lower electronic states, in the DFT code, 9 runs (107 to 163 atoms): 20 to 28 s each on one H200.", "RPBE stresses of the perfect crystal, for its lattice, in the DFT code (1 atoms): 5 s on 16 vCPUs (AMD EPYC).", "RPBE single point, with a search for lower electronic states, in the DFT code, 8 runs (107 to 163 atoms): 25 to 39 s each on one H200.", "r²SCAN single point, with a search for lower electronic states, in the DFT code, 9 runs (107 to 164 atoms): 398 to 2,509 s each on 16 vCPUs (AMD EPYC, Intel Xeon).", "PBEsol single point, with a search for lower electronic states, in the DFT code, 3 runs (164 atoms): 438 to 788 s each on 16 vCPUs (AMD EPYC, Intel Xeon).", "RPBE single point, with a search for lower electronic states, in the DFT code, 2 runs (164 atoms): 551 to 619 s each on 16 vCPUs (AMD EPYC, Intel Xeon).", "RPBE single point, with a search for lower electronic states, in the DFT code, 3 runs (107 to 164 atoms): 25 to 29 s each on one H100.", "r²SCAN single point, with a search for lower electronic states, in the DFT code (108 atoms): 42 s on one H100.", "PBEsol single point, with a search for lower electronic states, in the DFT code (108 atoms): 26 s on one H100."]}